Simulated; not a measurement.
{"series": "On bare rutile TiO₂(110), MCl₄ converts the oxide: one Ti atom leaves with Cl ligands, and the rest of the reagent stays", "what_changes": "the central atom M", "about": "These values are gathered from the members' own records, and the series may have further members that aren't given here. A pair of members is compared in the methods that have both. The methods disagree on it if two put it in opposite orders, each by more than any stated margin, and it's otherwise too close to tell if one is within that margin. Signs are counted likewise. A percentage is null where the mean size is within the margin. Agreement between methods doesn't show that they're right.", "quantities": [{"quantity": "the energy of the conversion, in eV", "methods_and_checks": ["A model of a step in thermal atomic layer etching. Materials and reagents are varied systematically, so this pair needn't be a known or workable etch. Each value is the energy of its equation's right side less the left, so a large positive one is a very unfavourable step. What isn't in square brackets is a gas. Each gas is the one written molecule, though some would condense or form dimers, as those of Al and Ga do strongly. A conversion counts from the free reagent and the bare surface, so it includes the binding of all that stays. The merely adsorbed reagent may lie far lower, so a negative value doesn't show that the oxide is etched. Plane-wave PAW DFT, with no zero-point terms. Learned potentials proposed the structures, r²SCAN+rVV10 converged them, and any other method is a single point on those. RPBE has no dispersion term, so can put a state that dispersion binds, as it does a large adsorbed molecule, far too high. This sort of step hasn't been checked against measurements on surfaces. With two or more ligands on the atom, one search alone can miss a far lower form. "], "members": [{"member": "Ge", "note": "[surface] + GeCl₄ → [converted surface] + TiCl₄. Its own record lists a doubt.", "r²SCAN+rVV10": 0.94, "HSE06-D3(BJ)": 1.23, "rev-vdW-DF2": 0.92, "RPBE": 0.88, "ωB97M-V": 1.14}, {"member": "Hf", "note": "[surface] + HfCl₄ → [converted surface] + TiCl₄. Its own record lists a doubt.", "r²SCAN+rVV10": -0.02, "HSE06-D3(BJ)": 0.04, "rev-vdW-DF2": 0.03, "RPBE": 0.28, "ωB97M-V": 0.03}, {"member": "Si", "note": "[surface] + SiCl₄ → [converted surface] + TiCl₄. Its own record lists a doubt.", "r²SCAN+rVV10": -0.17, "HSE06-D3(BJ)": 0.1, "rev-vdW-DF2": -0.3, "RPBE": -0.36, "ωB97M-V": -0.02}, {"member": "Sn", "note": "[surface] + SnCl₄ → [converted surface] + TiCl₄. Its own record lists a doubt.", "r²SCAN+rVV10": 1.16, "HSE06-D3(BJ)": 1.37, "rev-vdW-DF2": 1.27, "RPBE": 1.44, "ωB97M-V": 1.37}, {"member": "Zr", "note": "[surface] + ZrCl₄ → [converted surface] + TiCl₄. Its own record lists a doubt.", "r²SCAN+rVV10": 0.1, "HSE06-D3(BJ)": 0.04, "rev-vdW-DF2": 0.1, "RPBE": 0.37, "ωB97M-V": 0.08}], "agreement": {"margin": 0.03, "all methods but RPBE": {"on_each_member's_sign": {"agree": 3, "disagree": 1, "too_close_to_tell": 1}, "on_each_pair's_order": {"agree": 7, "disagree": 2, "too_close_to_tell": 1}}, "all methods": {"on_each_member's_sign": {"agree": 3, "disagree": 1, "too_close_to_tell": 1}, "on_each_pair's_order": {"agree": 7, "disagree": 2, "too_close_to_tell": 1}}, "HSE06-D3(BJ) against r²SCAN+rVV10": {"on_each_member's_sign": {"agree": 3, "disagree": 1, "too_close_to_tell": 1}, "on_each_pair's_order": {"agree": 7, "disagree": 2, "too_close_to_tell": 1}, "mean_difference": 0.154, "mean_absolute_difference_as_percent_of_the_mean_size": 37.2, "mean_absolute_difference_in_changes_between_members_as_percent_of_their_mean_size": 25.1}, "rev-vdW-DF2 against r²SCAN+rVV10": {"on_each_member's_sign": {"agree": 4, "disagree": 0, "too_close_to_tell": 1}, "on_each_pair's_order": {"agree": 10, "disagree": 0}, "mean_difference": 0.002, "mean_absolute_difference_as_percent_of_the_mean_size": 13.0, "mean_absolute_difference_in_changes_between_members_as_percent_of_their_mean_size": 15.2}, "ωB97M-V against r²SCAN+rVV10": {"on_each_member's_sign": {"agree": 3, "disagree": 0, "too_close_to_tell": 2}, "on_each_pair's_order": {"agree": 10, "disagree": 0}, "mean_difference": 0.118, "mean_absolute_difference_as_percent_of_the_mean_size": 26.4, "mean_absolute_difference_in_changes_between_members_as_percent_of_their_mean_size": 16.9}, "RPBE against r²SCAN+rVV10": {"on_each_member's_sign": {"agree": 4, "disagree": 0, "too_close_to_tell": 1}, "on_each_pair's_order": {"agree": 10, "disagree": 0}, "mean_difference": 0.12, "mean_absolute_difference_as_percent_of_the_mean_size": 46.0, "mean_absolute_difference_in_changes_between_members_as_percent_of_their_mean_size": 36.5}}}]}